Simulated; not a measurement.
{"series": "Wet etching by H₃O⁺ (hydrolysis), with 3 further water molecules: SiH–SiH₃, with SiH₃ or OSiH₃ on the centre", "what_changes": "the number of OSiH₃ groups on the centre", "about": "These values are gathered from the members' own records, and the series may have further members that aren't given here. A pair of members is compared in the methods that have both. The methods disagree on it if two put it in opposite orders, each by more than any stated margin, and it's otherwise too close to tell if one is within that margin. Signs are counted likewise. A percentage is null where the mean size is within the margin. Agreement between methods doesn't show that they're right.", "quantities": [{"quantity": "the free-energy barrier at 25 °C, in kJ/mol, as the largest rise from the separate reactants, their complex or an intermediate", "methods_and_checks": ["Each cluster is a free molecule, whose name gives the bond that breaks after a dash, or as atoms 1 and 2 of its SMILES, and one step's rate isn't a film's etch rate. The functionals' values are def2-TZVPD single points by PySCF 2.15.1, in SMD water unless another continuum is named, on B3LYP-D4's structures, which a learned potential proposed, and with B3LYP-D4's vibrations. Any CCSD(T) is Psi4 1.11's DLPNO, with MP2's correction to the basis limit and ωB97M-V's solvation. The separate reactants are the cluster alone, and the etchant with its waters, each at 1 mol/L but for water, which is pure. Every method's barrier is along the path whose top is the lowest found by ωB97M-V, though it may start from a minimum beside that path, and every method's highest free energy is on that same path, which needn't be the lowest by the other methods. These calculations missed their check against measurements. ωB97M-V's barriers are 13 kJ/mol (17%) off on average for molecules in water, and order 49 of 53 clearly different pairs rightly, but its differences are about as far off as the measured ones are large. Against films' etch rates it's 27 kJ/mol (30%) off for Si, Ge and their compounds, and 44 (54%) too low for metals' oxides. It orders only 24 of 35 clear pairs of films rightly, and wrongly makes nitride faster than silica in dilute HF, and Ge slower than Si in H₂O₂.", "H₃O⁺ has to stay beside the bond, and one of its own few waters attacks, so its barrier is probably higher than in a bath. ", "Water's own path also runs in such a bath, so a barrier above water's doesn't mean that this etchant slows the step."], "members": [{"member": "SiH(SiH₃)₂–SiH₃", "note": "Direct.", "PBE0-D3(BJ)": 187.5, "r²SCAN-D4": 183.6, "LC-ωPBE-D3(BJ)": 198.7, "CCSD(T)": 208.4, "ωB97M-V in C-PCM": 200.2}, {"member": "SiH(OSiH₃)(SiH₃)–SiH₃", "note": "Direct.", "PBE0-D3(BJ)": 161.0, "r²SCAN-D4": 156.1, "LC-ωPBE-D3(BJ)": 172.3, "CCSD(T)": 180.2, "ωB97M-V in C-PCM": 175.8}, {"member": "SiH(OSiH₃)₂–SiH₃", "note": "Direct.", "PBE0-D3(BJ)": 158.3, "r²SCAN-D4": 149.2, "LC-ωPBE-D3(BJ)": 168.9, "ωB97M-V in C-PCM": 168.2}]}, {"quantity": "the path's highest free energy above the separate reactants at 25 °C, in kJ/mol", "methods_and_checks": ["Each cluster is a free molecule, whose name gives the bond that breaks after a dash, or as atoms 1 and 2 of its SMILES, and one step's rate isn't a film's etch rate. The functionals' values are def2-TZVPD single points by PySCF 2.15.1, in SMD water unless another continuum is named, on B3LYP-D4's structures, which a learned potential proposed, and with B3LYP-D4's vibrations. Any CCSD(T) is Psi4 1.11's DLPNO, with MP2's correction to the basis limit and ωB97M-V's solvation. The separate reactants are the cluster alone, and the etchant with its waters, each at 1 mol/L but for water, which is pure. Every method's barrier is along the path whose top is the lowest found by ωB97M-V, though it may start from a minimum beside that path, and every method's highest free energy is on that same path, which needn't be the lowest by the other methods. These calculations missed their check against measurements. ωB97M-V's barriers are 13 kJ/mol (17%) off on average for molecules in water, and order 49 of 53 clearly different pairs rightly, but its differences are about as far off as the measured ones are large. Against films' etch rates it's 27 kJ/mol (30%) off for Si, Ge and their compounds, and 44 (54%) too low for metals' oxides. It orders only 24 of 35 clear pairs of films rightly, and wrongly makes nitride faster than silica in dilute HF, and Ge slower than Si in H₂O₂.", "H₃O⁺ has to stay beside the bond, and one of its own few waters attacks, so its barrier is probably higher than in a bath. ", "Water's own path also runs in such a bath, so a barrier above water's doesn't mean that this etchant slows the step."], "members": [{"member": "SiH(SiH₃)₂–SiH₃", "PBE0-D3(BJ)": 187.5, "r²SCAN-D4": 183.6, "LC-ωPBE-D3(BJ)": 198.7, "CCSD(T)": 208.4, "ωB97M-V in C-PCM": 200.2}, {"member": "SiH(OSiH₃)(SiH₃)–SiH₃", "PBE0-D3(BJ)": 161.0, "r²SCAN-D4": 156.1, "LC-ωPBE-D3(BJ)": 172.3, "CCSD(T)": 180.2, "ωB97M-V in C-PCM": 175.8}, {"member": "SiH(OSiH₃)₂–SiH₃", "PBE0-D3(BJ)": 158.3, "r²SCAN-D4": 149.2, "LC-ωPBE-D3(BJ)": 168.9, "ωB97M-V in C-PCM": 168.2}]}]}